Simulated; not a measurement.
{"material": "C2/m HgCdO₂(100) on I4/mcm RbN₃(100)", "family": "junctions of semiconductors and insulators", "design": {"substrate": "RbN3", "film": "HgCdO2", "fit": 1}, "method": "One abrupt interface between two stoichiometric slabs in vacuum, at 0 K, with the film strained to the substrate. Indices are on the axes of each space group's standard setting. Each crystal was relaxed beforehand in r²SCAN+rVV10 in VASP. The learned potential PET-MAD ranked its faces and endings, and with D3 chose the arrangement, and but for magnetic metals and some other magnets set the film's thinning and inner displacements and each slab's far face, which DFT holds as they are. r²SCAN+rVV10 in our DFT code (PAW, 480 eV, dipole correction) relaxed up to 6 Å on each side of the interface, and the same atoms of each slab alone, for up to three pairs of endings. The values are those of the pair with the highest work of separation less the cost of its two cuts, which is the potential's less what the bare slabs gain in DFT. Band edges are those of the unstrained bulk crystals in HSE06, plus any spin–orbit shift from r²SCAN in VASP, lined up by the atoms' potentials in each slab's middle, and followed to the interface along any field there.", "check_against_measurements": {"summary": "The valence offsets were compared with published measurements on 103 pairs, whatever face was measured, and the conduction offsets on 40, many of them derived from measured gaps. They were 0.91 and 0.93 eV off (root mean square). Half of the valence offsets were within 0.38 eV, but 19 missed by over 1 eV, and the worst by 3.9 eV. Sorted afterwards, those with a face that is said to be made neutral by a partly filled plane, or with a warning of a field, did no better than predicting no change, and those with a gap of over 6 eV were about 1.2 eV off. The work and the dipole are unchecked. About a fifth of the library was added after this comparison: most of its magnets, ordered alloys and semimetals, every crystal of over 24 atoms, and those with Pr, Nd or a noble gas.", "properties": {"valence offset": {"bar": "missed, with a mean error in a change of 0.92 eV, against a bar of 0.35 and 1.76 for predicting no change", "least_change_taken_as_resolved": "0.95 eV"}, "conduction offset": {"bar": "missed, with a mean error in a change of 0.70 eV, against a bar of 0.35 and 1.42 for predicting no change", "least_change_taken_as_resolved": "0.95 eV"}}}, "known_limit": "Our DFT code often warns that a k-mesh, which is shifted off Γ, lacks the crystal's symmetry. For 107 bulk crystals with that warning, the HSE06 gaps were within 0.1 eV of VASP's. Its effect on the slabs is untested.", "warnings": ["Nothing tests how far the two crystals would react in time, or whether this interface could be grown. Other faces, endings or oxygen contents can give very different values."], "substrate": {"formula": "RbN3", "space_group": "I4/mcm", "lattice_lengths_A": [6.255, 6.255, 7.357], "face": "(100)", "cells_in_the_ending": 1, "outer_planes_before_relaxing": "N₂, Rb₂N₂ at 0.8 Å, N₂ at 1.7 Å", "on_the_relaxed_bare_face": "each element's outermost atom lies at a depth of 0.0 Å for N and 0.8 Å for Rb", "hse06_gap_eV": 5.56, "r2scan_rvv10_gap_without_spin_orbit_coupling_eV": 4.67, "spin_orbit_coupling_included": true, "bare_ionisation_energy_eV": 6.04, "bare_electron_affinity_eV": 0.48}, "film": {"formula": "HgCdO2", "space_group": "C2/m", "lattice_lengths_A": [6.019, 3.463, 6.466], "face": "(100)", "cells_in_the_ending": 1, "outer_planes_before_relaxing": "O, HgCd at 0.7 Å, O at 1.4 Å, O at 2.9 Å", "on_the_relaxed_bare_face": "each element's outermost atom lies at a depth of 0.0 Å for O, 0.6 Å for Hg and 0.6 Å for Cd", "note": "The lattice lengths are the unstrained crystal's, and the bare levels the strained film's.", "hse06_gap_eV": 1.85, "r2scan_rvv10_gap_without_spin_orbit_coupling_eV": 0.79, "spin_orbit_coupling_included": true, "bare_ionisation_energy_eV": 6.4, "bare_electron_affinity_eV": 4.55}, "fit": "4 cells of HgCdO₂(100) on 2 of RbN₃(100), with [011] along [001], in 92.0 Å² and 224 atoms; the film is strained by +4.9% and −2.0% in the plane and −0.8% along its normal", "values": {"valence_offset_eV": 0.14, "conduction_offset_eV": -3.57, "work_of_separation_J_per_m2": 0.48, "shortest_distance_across_A": 2.43, "interface_dipole_eV": 0.5, "alignment": "between types I and II, as the two valence edges are nearly level"}, "standard_errors": {}, "definitions": {"valence_offset_eV": "The film's valence edge less the substrate's.", "conduction_offset_eV": "The film's conduction edge less the substrate's.", "work_of_separation_J_per_m2": "The energy to part the interface into two relaxed slabs, with the film still strained.", "shortest_distance_across_A": "The shortest distance between an atom of the substrate and one of the film.", "interface_dipole_eV": "How far joining raises the film's levels against the substrate's, from where a common vacuum level puts them."}, "search": ["the learned potential PET-MAD, with D3's dispersion, relaxed 32 placings, and has a work of separation of 0.46 J/m² for this one", "RbN₃ ends, before relaxing and in one cell of its face, in N₂, Rb₂N₂ at 0.8 Å, N₂ at 1.7 Å", "HgCdO₂ ends, before relaxing and in one cell of its face, in O, HgCd at 0.7 Å, O at 1.4 Å, O at 2.9 Å"], "other_endings": [], "bonding": "shortest distance across 2.43 Å (Cd–N, the film's atom first); contacts within 1.17 times their covalent radii and 0.7 Å of both atoms' shortest: Cd–N 1.1 per nm² at 2.43 Å, O–Rb 5.4 per nm² at 2.84–3.17 Å, Hg–Rb 3.3 per nm² at 3.47–3.63 Å", "structure": {"cell_A": [[0.0, 7.357, 0.0], [-12.51, 0.0, 0.0], [0.0, 0.0, 53.76]], "symbols": "N N Rb Rb N N N N N N Rb Rb N N N N N N Rb Rb N N N N N N Rb Rb N N N N N N Rb Rb N N N N N N Rb Rb N N N N N N Rb Rb N N N N N N Rb Rb N N N N N N Rb Rb N N N N N N Rb Rb N N N N N N Rb Rb N N N N N N Rb Rb N N N N O Hg Cd O O Hg Cd O O Hg Cd O O Hg Cd O O Hg Cd O O Hg Cd O O Hg Cd O O Hg Cd O O Hg Cd O O Hg Cd O O Hg Cd O O Hg Cd O O Hg Cd O O Hg Cd O O Hg Cd O O Hg Cd O O Hg Cd O O Hg Cd O O Hg Cd O O Hg Cd O O Hg Cd O O Hg Cd O O Hg Cd O O Hg Cd O O Hg Cd O O Hg Cd O O Hg Cd O O Hg Cd O O Hg Cd O O Hg Cd O O Hg Cd O O Hg Cd O", "substrate_atoms": 96, "positions_from_the_learned_potential_A": [[-5.3, 7.33, 6.81], [-0.96, 3.66, 6.82], [-3.12, 5.51, 7.54], [-3.13, 1.83, 7.54], [-6.21, 7.35, 7.53], [-6.29, 3.66, 7.54], [-0.88, 0.0, 8.28], [-5.36, 3.67, 8.27], [-2.31, 3.67, 9.83], [-3.94, 7.34, 9.83], [-6.25, 1.84, 10.62], [-6.26, 5.51, 10.62], [-3.14, 3.67, 10.66], [-3.12, 7.35, 10.66], [-3.96, 3.68, 11.5], [-2.29, 0.0, 11.5], [-5.42, 0.0, 12.95], [-0.84, 3.68, 12.95], [-3.13, 5.52, 13.79], [-3.13, 1.84, 13.79], [-6.26, 0.0, 13.79], [-6.26, 3.68, 13.79], [-0.84, 7.36, 14.63], [-5.42, 3.68, 14.63], [-2.29, 3.68, 16.08], [-3.96, 0.0, 16.08], [-6.26, 1.84, 16.92], [-6.26, 5.52, 16.92], [-3.13, 3.68, 16.92], [-3.13, 0.0, 16.92], [-3.96, 3.68, 17.76], [-2.29, 0.0, 17.76], [-5.36, 7.34, 19.16], [-0.86, 3.68, 19.2], [-3.12, 5.52, 20.1], [-3.15, 1.83, 20.09], [-6.2, 7.32, 19.98], [-6.27, 3.66, 20.08], [-0.84, 0.12, 20.82], [-5.44, 3.64, 20.9], [-2.37, 3.62, 22.39], [-3.78, 7.34, 22.58], [-6.47, 1.58, 23.24], [-5.93, 5.43, 23.23], [-3.21, 3.33, 23.17], [-2.89, 0.11, 23.34], [-4.04, 3.03, 23.93], [-1.98, 0.25, 24.08], [-11.56, 7.33, 6.81], [-7.21, 3.66, 6.82], [-9.37, 5.51, 7.54], [-9.39, 1.83, 7.54], [-12.47, 7.35, 7.53], [-0.04, 3.66, 7.54], [-7.14, 0.0, 8.28], [-11.62, 3.67, 8.27], [-8.57, 3.67, 9.83], [-10.2, 7.34, 9.83], [-12.51, 1.84, 10.62], [-0.0, 5.51, 10.62], [-9.39, 3.67, 10.66], [-9.37, 7.35, 10.66], [-10.22, 3.68, 11.5], [-8.55, 0.0, 11.5], [-11.67, 0.0, 12.95], [-7.09, 3.68, 12.95], [-9.38, 5.52, 13.79], [-9.38, 1.84, 13.79], [0.0, 0.0, 13.79], [0.0, 3.68, 13.79], [-7.09, 7.36, 14.63], [-11.67, 3.68, 14.63], [-8.55, 3.68, 16.08], [-10.22, 0.0, 16.08], [0.0, 1.84, 16.92], [0.0, 5.52, 16.92], [-9.38, 3.68, 16.92], [-9.38, 0.0, 16.92], [-10.22, 3.68, 17.76], [-8.55, 0.0, 17.76], [-11.65, 0.01, 19.2], [-7.11, 3.66, 19.25], [-9.37, 5.51, 20.16], [-9.38, 1.84, 20.13], [-12.5, 0.07, 20.01], [-0.01, 3.69, 20.02], [-7.03, 7.3, 20.8], [-11.67, 3.7, 20.83], [-8.54, 3.58, 22.78], [-10.45, 0.03, 22.33], [-12.28, 2.1, 23.28], [-0.26, 5.57, 23.03], [-9.46, 3.99, 23.37], [-9.48, 7.08, 22.92], [-10.4, 4.42, 23.92], [-8.51, 6.77, 23.48], [-4.79, 0.64, 46.95], [-3.87, 2.29, 46.43], [-3.81, 6.08, 46.33], [-6.08, 5.79, 45.89], [-3.61, 6.41, 44.11], [-2.71, 0.68, 43.51], [-5.85, 6.19, 43.58], [-1.81, 2.32, 42.92], [-5.5, 6.7, 41.37], [-4.65, 1.01, 40.7], [-4.65, 4.68, 40.69], [-3.79, 2.66, 40.02], [-4.3, 5.14, 38.48], [-3.45, 6.8, 37.8], [-3.45, 3.12, 37.8], [-2.59, 1.1, 37.13], [-6.22, 5.42, 35.59], [-5.38, 7.08, 34.91], [-2.25, 1.56, 34.91], [-4.52, 1.38, 34.24], [-1.9, 2.02, 32.7], [-4.18, 5.52, 32.02], [-4.17, 1.84, 32.02], [-3.32, 7.17, 31.34], [-3.86, 2.4, 29.82], [-6.1, 5.85, 29.23], [-2.93, 0.35, 29.18], [-5.18, 0.13, 28.65], [-2.7, 0.87, 26.97], [-4.92, 4.31, 26.36], [-4.89, 0.56, 26.48], [-4.08, 5.95, 25.67], [-7.92, 2.48, 46.95], [-7.0, 4.13, 46.43], [-6.94, 0.56, 46.33], [-9.2, 0.27, 45.89], [-6.74, 0.89, 44.11], [-5.84, 2.52, 43.51], [-8.97, 0.68, 43.58], [-4.94, 4.16, 42.92], [-8.62, 1.18, 41.37], [-7.78, 2.84, 40.7], [-7.77, 6.52, 40.69], [-6.92, 4.5, 40.02], [-7.42, 6.98, 38.48], [-6.58, 1.28, 37.8], [-6.57, 4.96, 37.8], [-5.72, 2.94, 37.13], [-9.35, 7.26, 35.59], [-8.5, 1.56, 34.91], [-5.37, 3.4, 34.91], [-7.65, 3.22, 34.24], [-5.02, 3.86, 32.7], [-7.3, 0.0, 32.02], [-7.3, 3.68, 32.02], [-6.45, 1.66, 31.34], [-7.02, 4.22, 29.81], [-9.25, 0.31, 29.21], [-6.09, 2.19, 29.17], [-8.34, 1.94, 28.62], [-5.85, 2.64, 26.9], [-7.99, 6.12, 26.3], [-8.11, 2.31, 26.44], [-7.02, 0.41, 25.79], [-11.05, 4.32, 46.95], [-10.13, 5.97, 46.43], [-10.07, 2.4, 46.33], [-12.33, 2.11, 45.89], [-9.86, 2.73, 44.11], [-8.97, 4.36, 43.51], [-12.1, 2.51, 43.58], [-8.07, 6.0, 42.92], [-11.75, 3.02, 41.37], [-10.9, 4.68, 40.7], [-10.9, 1.0, 40.69], [-10.05, 6.34, 40.02], [-10.55, 1.46, 38.48], [-9.7, 3.12, 37.8], [-9.7, 6.8, 37.8], [-8.85, 4.78, 37.13], [-12.48, 1.74, 35.59], [-11.63, 3.4, 34.91], [-8.5, 5.24, 34.91], [-10.78, 5.06, 34.24], [-8.15, 5.7, 32.7], [-10.43, 1.84, 32.02], [-10.43, 5.52, 32.02], [-9.58, 3.5, 31.34], [-10.16, 6.03, 29.79], [-12.34, 2.14, 29.14], [-9.24, 4.01, 29.14], [-11.46, 3.77, 28.47], [-8.91, 4.45, 26.85], [-11.13, 0.49, 26.28], [-11.18, 4.15, 26.25], [-10.22, 2.11, 25.68], [-1.67, 6.16, 46.95], [-0.75, 0.45, 46.43], [-0.69, 4.24, 46.33], [-2.95, 3.95, 45.89], [-0.48, 4.57, 44.11], [-12.09, 6.2, 43.51], [-2.72, 4.35, 43.58], [-11.19, 0.48, 42.92], [-2.37, 4.86, 41.37], [-1.52, 6.52, 40.7], [-1.52, 2.84, 40.69], [-0.67, 0.82, 40.02], [-1.17, 3.3, 38.48], [-0.32, 4.96, 37.8], [-0.32, 1.28, 37.8], [-11.98, 6.62, 37.13], [-3.1, 3.58, 35.59], [-2.25, 5.24, 34.91], [-11.63, 7.08, 34.91], [-1.39, 6.9, 34.24], [-11.28, 0.18, 32.7], [-1.05, 3.68, 32.02], [-1.05, 7.36, 32.02], [-0.19, 5.33, 31.34], [-0.7, 0.51, 29.8], [-2.97, 4.02, 29.16], [-12.38, 5.81, 29.11], [-2.08, 5.64, 28.48], [-12.13, 6.23, 26.78], [-1.82, 2.5, 26.24], [-1.89, 6.08, 26.26], [-0.88, 4.07, 25.49]], "relaxed_positions_A": [[-5.3, 7.33, 6.81], [-0.96, 3.66, 6.82], [-3.12, 5.51, 7.54], [-3.13, 1.83, 7.54], [-6.21, 7.35, 7.53], [-6.29, 3.66, 7.54], [-0.88, 0.0, 8.28], [-5.36, 3.67, 8.27], [-2.31, 3.67, 9.83], [-3.94, 7.34, 9.83], [-6.25, 1.84, 10.62], [-6.26, 5.51, 10.62], [-3.14, 3.67, 10.66], [-3.12, 7.35, 10.66], [-3.96, 3.68, 11.5], [-2.29, 0.0, 11.5], [-5.42, 0.0, 12.95], [-0.84, 3.68, 12.95], [-3.13, 5.52, 13.79], [-3.13, 1.84, 13.79], [-6.26, 0.0, 13.79], [-6.26, 3.68, 13.79], [-0.84, 7.36, 14.63], [-5.42, 3.68, 14.63], [-2.29, 3.68, 16.08], [-3.96, 0.0, 16.08], [-6.26, 1.84, 16.92], [-6.26, 5.52, 16.92], [-3.13, 3.68, 16.92], [-3.13, 0.0, 16.92], [-3.96, 3.68, 17.76], [-2.29, 0.0, 17.76], [-5.33, 7.34, 19.15], [-0.86, 3.69, 19.21], [-3.11, 5.52, 20.07], [-3.14, 1.84, 20.08], [-6.18, 7.32, 19.97], [-6.28, 3.65, 20.08], [-0.85, 0.14, 20.81], [-5.44, 3.63, 20.91], [-2.43, 3.61, 22.41], [-3.74, 7.38, 22.57], [-6.47, 1.58, 23.2], [-5.9, 5.45, 23.21], [-3.24, 3.31, 23.21], [-2.86, 0.12, 23.33], [-4.05, 3.01, 24.01], [-1.96, 0.23, 24.09], [-11.56, 7.33, 6.81], [-7.21, 3.66, 6.82], [-9.37, 5.51, 7.54], [-9.39, 1.83, 7.54], [-12.47, 7.35, 7.53], [-0.04, 3.66, 7.54], [-7.14, 0.0, 8.28], [-11.62, 3.67, 8.27], [-8.57, 3.67, 9.83], [-10.2, 7.34, 9.83], [-12.51, 1.84, 10.62], [-0.0, 5.51, 10.62], [-9.39, 3.67, 10.66], [-9.37, 7.35, 10.66], [-10.22, 3.68, 11.5], [-8.55, 0.0, 11.5], [-11.67, 0.0, 12.95], [-7.09, 3.68, 12.95], [-9.38, 5.52, 13.79], [-9.38, 1.84, 13.79], [0.0, 0.0, 13.79], [0.0, 3.68, 13.79], [-7.09, 7.36, 14.63], [-11.67, 3.68, 14.63], [-8.55, 3.68, 16.08], [-10.22, 0.0, 16.08], [0.0, 1.84, 16.92], [0.0, 5.52, 16.92], [-9.38, 3.68, 16.92], [-9.38, 0.0, 16.92], [-10.22, 3.68, 17.76], [-8.55, 0.0, 17.76], [-11.64, 0.0, 19.2], [-7.12, 3.67, 19.25], [-9.37, 5.51, 20.15], [-9.38, 1.83, 20.1], [-12.5, 0.07, 20.0], [-0.0, 3.69, 20.01], [-7.02, 7.3, 20.79], [-11.66, 3.69, 20.82], [-8.54, 3.58, 22.8], [-10.45, 0.05, 22.33], [-12.28, 2.1, 23.25], [-0.28, 5.56, 22.98], [-9.47, 4.0, 23.37], [-9.46, 7.08, 22.91], [-10.41, 4.44, 23.92], [-8.48, 6.75, 23.45], [-4.82, 0.6, 46.92], [-3.9, 2.25, 46.39], [-3.84, 6.04, 46.3], [-6.1, 5.75, 45.85], [-3.63, 6.37, 44.07], [-2.74, 0.65, 43.47], [-5.87, 6.16, 43.55], [-1.84, 2.29, 42.88], [-5.52, 6.67, 41.33], [-4.67, 0.97, 40.66], [-4.67, 4.65, 40.66], [-3.82, 2.63, 39.98], [-4.32, 5.11, 38.44], [-3.47, 6.77, 37.77], [-3.47, 3.09, 37.77], [-2.62, 1.06, 37.09], [-6.25, 5.38, 35.55], [-5.4, 7.04, 34.88], [-2.27, 1.52, 34.88], [-4.55, 1.34, 34.2], [-1.92, 1.98, 32.66], [-4.2, 5.48, 31.98], [-4.2, 1.8, 31.98], [-3.35, 7.14, 31.31], [-3.87, 2.39, 29.8], [-6.12, 5.84, 29.2], [-2.95, 0.33, 29.14], [-5.2, 0.12, 28.61], [-2.71, 0.89, 26.95], [-4.93, 4.35, 26.36], [-4.89, 0.59, 26.44], [-4.08, 5.98, 25.64], [-7.95, 2.44, 46.92], [-7.02, 4.09, 46.39], [-6.97, 0.52, 46.3], [-9.23, 0.24, 45.85], [-6.76, 0.85, 44.07], [-5.86, 2.49, 43.47], [-9.0, 0.64, 43.55], [-4.96, 4.13, 42.88], [-8.65, 1.15, 41.33], [-7.8, 2.81, 40.66], [-7.8, 6.49, 40.66], [-6.95, 4.47, 39.98], [-7.45, 6.95, 38.44], [-6.6, 1.25, 37.77], [-6.6, 4.92, 37.77], [-5.75, 2.9, 37.09], [-9.37, 7.22, 35.55], [-8.53, 1.53, 34.88], [-5.4, 3.36, 34.88], [-7.67, 3.18, 34.2], [-5.05, 3.82, 32.66], [-7.33, -0.03, 31.98], [-7.32, 3.64, 31.98], [-6.47, 1.62, 31.31], [-7.04, 4.2, 29.79], [-9.26, 0.29, 29.18], [-6.1, 2.18, 29.15], [-8.35, 1.93, 28.59], [-5.85, 2.67, 26.9], [-7.98, 6.14, 26.26], [-8.1, 2.32, 26.4], [-7.02, 0.44, 25.73], [-11.07, 4.28, 46.92], [-10.15, 5.93, 46.39], [-10.09, 2.36, 46.3], [-12.36, 2.07, 45.85], [-9.89, 2.69, 44.07], [-8.99, 4.33, 43.47], [-12.12, 2.48, 43.55], [-8.09, 5.97, 42.88], [-11.78, 2.99, 41.33], [-10.93, 4.65, 40.66], [-10.93, 0.97, 40.66], [-10.07, 6.3, 39.98], [-10.57, 1.43, 38.44], [-9.73, 3.09, 37.77], [-9.72, 6.76, 37.77], [-8.87, 4.74, 37.09], [-12.5, 1.71, 35.55], [-11.65, 3.37, 34.88], [-8.52, 5.2, 34.88], [-10.8, 5.02, 34.2], [-8.17, 5.66, 32.66], [-10.45, 1.8, 31.98], [-10.45, 5.48, 31.98], [-9.6, 3.46, 31.31], [-10.18, 6.01, 29.76], [-12.35, 2.13, 29.11], [-9.25, 4.0, 29.1], [-11.47, 3.76, 28.43], [-8.91, 4.46, 26.82], [-11.13, 0.49, 26.28], [-11.18, 4.16, 26.21], [-10.22, 2.12, 25.67], [-1.69, 6.12, 46.92], [-0.77, 0.41, 46.39], [-0.71, 4.2, 46.3], [-2.97, 3.91, 45.85], [-0.51, 4.53, 44.07], [-12.12, 6.17, 43.47], [-2.74, 4.32, 43.55], [-11.22, 0.45, 42.88], [-2.39, 4.83, 41.33], [-1.54, 6.49, 40.66], [-1.54, 2.81, 40.66], [-0.69, 0.79, 39.98], [-1.19, 3.27, 38.44], [-0.34, 4.93, 37.77], [-0.34, 1.25, 37.77], [-12.0, 6.58, 37.09], [-3.12, 3.54, 35.55], [-2.27, 5.21, 34.88], [-11.65, 7.04, 34.88], [-1.42, 6.86, 34.2], [-11.3, 0.14, 32.66], [-1.07, 3.64, 31.98], [-1.07, 7.32, 31.98], [-0.22, 5.3, 31.31], [-0.72, 0.49, 29.78], [-2.98, 4.01, 29.13], [-12.39, 5.8, 29.07], [-2.09, 5.63, 28.43], [-12.13, 6.23, 26.77], [-1.82, 2.52, 26.21], [-1.89, 6.1, 26.21], [-0.88, 4.08, 25.44]], "largest_force_eV_per_A": 0.057}, "run_times": ["structure search with the learned potential PET-MAD and D3 (224 atoms): 592 s on 16 vCPUs (AMD EPYC).", "r²SCAN+rVV10 potentials and edges of a bulk crystal in our DFT code, 2 runs (4 to 8 atoms): 4 to 7 s each on 16 vCPUs (AMD EPYC).", "HSE06 band edges of a bulk crystal in our DFT code, 2 runs (4 to 8 atoms): 6 to 7 s each on 16 vCPUs (AMD EPYC).", "r²SCAN+rVV10 relaxation of a slab in our DFT code, 3 runs (96 to 224 atoms): 83 to 672 s each on 16 vCPUs (Intel Xeon).", "r²SCAN+rVV10 single point of a slab in our DFT code, 3 runs (96 to 224 atoms): 132 to 517 s each on 16 vCPUs (Intel Xeon)."]}